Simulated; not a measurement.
{"property": "local vibrational modes of a defect", "host": "monoclinic HfO₂", "formula": "HfO2", "defect": "C on a site of O paired with Y on a site of Hf", "symbol": "C_O–Y_Hf", "charge": "0", "space_group_of_the_host": "P2_1/c", "series": ["Local modes of C on a site of O paired with another defect, in monoclinic HfO₂", "Local modes of C_O–Y_Hf in monoclinic HfO₂, by charge", "Local modes of C_O–Y_Hf(0) across hosts"], "method": "Every value is calculated by DFT, and not measured, in the plane-wave PAW program VASP 6.6.1, and is in the meta-GGA r²SCAN unless it's under another method's name. The cell has 96 sites, on the lattice of r²SCAN in our DFT code, with one mean-value k-point, a cutoff of 500 eV and the PAW files C_GW_new, Hf_sv_GW, O_GW_new and Y_sv. Each run began with a rough one in PBEsol. The form and spin that it starts from were the lowest at this charge in HSE06, in a search of many sites, shapes and spins in our DFT code, on an earlier build, in which this charge is stable for some Fermi levels. That leaves out states whose carrier spreads into the host's bands. Such a search misses a lower form in about 4% of cases. r²SCAN relaxed that start, and moved the light atom (C#1) by ±0.02 Å along three axes. The other force constants began as the perfect supercell's in r²SCAN, with guessed springs for new bonds. Those that a local mode needs were then calculated, by further moves along it, until at least 95% of it lay along calculated moves. That analysis is by our own code. To compare methods, the screened hybrid HSE06 and the GGAs PBEsol and RPBE were each set to relax the defect in that cell, and to move it there along the highest of those modes, up to three (only the highest of a degenerate set), allowing for a small change in their shape. All keep that one lattice. Each method's own would change its values. There is no dispersion term, spin–orbit coupling, temperature or zero-point expansion of the lattice.", "lab_check": "For modes of heavier atoms, r²SCAN passed a check against 45 measured lines in semiconductors, with none in an oxide. It found no mode for one. Its harmonic values of the rest were 2.0% off on average and 9% at worst, and its changes between defects in one host were 8% off, with the right sign in 269 of the 270 that were over 3%. HSE06 was about 2% off, and PBEsol and RPBE 3 to 4% too low. Over both H and heavier atoms, 45 isotope shifts were 4.6% off. Most of the measured lines were read in abstracts, reviews and tables, and no mode in a gap of the host's bands was among them.", "known_error": "In 95 defects in oxides, nitrides and other crystals with wide gaps, a cell of about twice this size changed local modes by 0.5% on average and 2.6% at most, but for one that relaxed otherwise. A 2×2×2 k-mesh changed those of about 120 defects by 0.2% on average and 3% at most. Harder PAW files at 950 eV changed 115 defects' modes by 0.5% on average and 7% at most. Moving every atom changed three defects' by at most 0.2%. A mode near a band's edge can count as local in one cell and not in another, and one can be missed if it's weakly localised, above all in a gap, or if it lies mostly on a displaced neighbour. Under 1,000 cm⁻¹ HSE06's values, which come from its forces, are now and then rough. ", "definitions": "A local mode here lies outside the perfect crystal's phonon bands (over 1% above their top, or in a gap and 2.5% clear of them), and has at least 30% of its kinetic energy on the light atoms and their neighbours. The defect's other atoms may have modes of their own, which are given apart, and only where they were calculated and lie over 2% above the bands. The point group is that of the atoms within about 3 Å of the defect, to 0.05 Å. Modes that it makes degenerate are given as one, at their mean, since the cell's shape and its k-points can split them, and can lower the point group too. Wavenumbers are harmonic unless they're called anharmonic, and are for each element's commonest isotope. Whether a mode shows in infrared absorption or Raman scattering isn't calculated. A light atom's force constants and own wavenumbers are with every other atom held, along its three principal axes, and aren't lines of a spectrum. Its quartiles are those of the wavenumbers among which its kinetic energy along that axis is shared once all atoms move. Inside the host's bands these are rough, since they rest mostly on the perfect crystal's force constants, and are no sharp lines. A small v is a vacancy.", "structure_in_r²SCAN": {"shape": "One C lies 0.80 Å from a 3-fold site of O, with 1 O at 1.48 Å, 2 Hf at 2.15 to 2.22 Å and 1 Y at 2.84 Å. One Y lies on a 7-fold site of Hf, with 6 O at 2.15 to 2.36 Å and 1 C at 2.84 Å. Those two atoms are 2.84 Å apart.", "point_group": "C1", "atoms_Å": {"C#1": "0.000 0.000 0.000", "O#2": "-0.156 -0.523 1.376", "Hf#3": "-1.337 -1.678 -0.124", "Hf#4": "1.872 1.119 -0.432", "Y#5": "-0.725 0.653 -2.666"}, "largest_force_left_eV/Å": 0.01}, "electrons_in_r²SCAN": {"net_spin_μB": 1, "moments_in_the_atoms'_spheres_μB": {"C#1": 0.41, "O#2": 0.05}, "least_gap_within_one_spin_at_the_k_point_eV": 1.95, "energies_of_other_net_spins_above_it_unrelaxed_eV": {"3 μB": 3.04}}, "top_of_the_host's_phonon_bands_in_r²SCAN": "820 cm⁻¹, from the force constants of a perfect cell of 144 sites. Those lack the long-range field of the longest longitudinal optical waves, which may lie higher, or in a gap. Without that field a gap among the optical bands can also close, and a mode in it then isn't listed.", "local_modes": [{"r²SCAN_wavenumber_cm⁻¹": 873, "degeneracy": 1, "lies": "6% above the host's phonon bands", "shares_of_its_kinetic_energy": {"C#1": 0.72, "O#2": 0.21}, "moves_for_a_longest_of_1": {"C#1": "0.51 0.64 -0.58", "O#2": "0.01 -0.14 0.45"}, "changes_of_bonds_with_those_moves": {"C#1–O#2": 1.28, "C#1–Hf#3": 0.8, "C#1–Hf#4": -0.88, "C#1–Y#5": -0.56}, "isotopes_in_r²SCAN": [{"change": "¹³C in place of ¹²C at C#1", "wavenumber_cm⁻¹": 849, "shift_cm⁻¹": -24.2}, {"change": "¹⁸O in place of ¹⁶O at O#2", "wavenumber_cm⁻¹": 863, "shift_cm⁻¹": -9.5}], "by_method_cm⁻¹": {"r²SCAN": 873, "HSE06": 911, "PBEsol": 893, "RPBE": 872}, "methods'_range_as_%_of_their_mean": 4.4}], "light_atoms_in_r²SCAN": [{"atom": "C#1", "neighbours_Å": {"O#2": 1.48, "Hf#3": 2.149, "Hf#4": 2.224, "Y#5": 2.839}, "principal_axes": [{"axis": "-0.62 -0.68 0.38", "force_constant_eV/Å²": 27.9, "own_wavenumber_cm⁻¹": 795, "quartiles_cm⁻¹": [700, 870, 870]}, {"axis": "0.50 0.02 0.86", "force_constant_eV/Å²": 14.3, "own_wavenumber_cm⁻¹": 568, "quartiles_cm⁻¹": [270, 660, 710]}, {"axis": "-0.60 0.73 0.33", "force_constant_eV/Å²": 6.09, "own_wavenumber_cm⁻¹": 371, "quartiles_cm⁻¹": [290, 370, 420]}]}], "bonds_by_method_Å": {"C#1–O#2": {"r²SCAN": 1.48, "HSE06": 1.463, "PBEsol": 1.457, "RPBE": 1.478}}, "host_crystal": {"primitive_cell_Å": ["5.1136 0.0000 -0.0068", "0.0000 5.1816 0.0000", "-0.8647 0.0000 5.2237"], "supercell_matrices": {"96 sites": [[0, 0, -2], [2, 0, 1], [-1, -2, 0]]}}, "run_times": ["r²SCAN relaxation, force constants and local modes, in VASP, in the small cell (96 atoms): 2,564 s on 32 vCPUs (Intel Xeon).", "HSE06 relaxation and displacements, in VASP, in the small cell (96 atoms): 5,779 s on 32 vCPUs (AMD EPYC).", "PBEsol relaxation and displacements, in VASP, in the small cell (96 atoms): 681 s on 32 vCPUs (Intel Xeon).", "RPBE relaxation and displacements, in VASP, in the small cell (96 atoms): 828 s on 32 vCPUs (AMD EPYC).", "r²SCAN single point at another spin, in VASP, in the small cell (96 atoms): 207 s on 32 vCPUs (Intel Xeon)."]}